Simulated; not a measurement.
{"series": "Reactions with Si2Cl6 in the gas: silylation, by its Si–SiCl3, at a precursor's C2H5", "what_changes": "the precursor, which may be a fragment of one or the product of its earlier exchanges, and may never have been made", "about": "These values are gathered from the members' own records, and the series may have further members that aren't given here. A pair of members is compared in the methods that have both. The methods disagree on it if two put it in opposite orders, each by more than any stated margin, and it's otherwise too close to tell if one is within that margin. Signs are counted likewise. A percentage is null where the mean size is within the margin. Agreement between methods doesn't show that they're right.", "quantities": [{"quantity": "the reaction's enthalpy at 298 K, in kJ/mol", "methods_and_checks": ["Single points in def2-TZVPD in PySCF, on ωB97X-D3(BJ) structures (or in a few cases ωB97X-V's) that the learned potential OrbMol-v2 proposed, with harmonic thermal terms. Each is one reaction of free molecules in the gas, which was listed by rule, and the pair may react faster in another way. Against measurements on small molecules, ωB97M-V missed three of our five marks. Its reaction enthalpies are off by 7 kJ/mol on average (8%) in 27 cases with no transition metal, which passed, and by 20 (24%) in 14 with one, which missed. Its 16 rates of abstraction are off threefold on average, which passed. Its 12 other rates are off twentyfold, and their changes between like cases by 106%, which missed. The worst are its only two of transition metals: Ti(NMe2)4 with NH3 is ten million times too slow, for no known reason, and Fe(CO)4 with H2, which changes spin, 20,000 times too fast. Its 20 activation energies are off by 7 kJ/mol (42%), which missed. In that order CCSD(T), which lacks that Ti case, is off by 6%, 16%, elevenfold, eightfold and 21%. Four more cases have no calculated rate. Nearly all the rates are of silanes and germanes, and none is of Mo, W, Ru, Rh or Ir, nor of an exchange between centres, a silylation, an addition to an oxo or a transfer of O."], "members": [{"member": "Ru(C2H5)Cp(CO)2 + Si2Cl6 → Ru(SiCl3)Cp(CO)2 + SiCl3CH2CH3 (Cp is cyclopentadienyl, C5H5)", "note": "Its own record has doubts.", "ωB97M-V": -193.6, "PW6B95-D3(BJ)": -180.2, "PBE0-D3(BJ)": -179.9, "r²SCAN-D4": -172.2}, {"member": "Zn(C2H5)2 + Si2Cl6 → Zn(SiCl3)(C2H5) + SiCl3CH2CH3", "ωB97M-V": -84.5, "PW6B95-D3(BJ)": -79.3, "PBE0-D3(BJ)": -77.6, "r²SCAN-D4": -75.6}], "agreement": {"margin": 4.0, "all methods": {"on_each_member's_sign": {"agree": 2, "disagree": 0}, "on_each_pair's_order": {"agree": 1, "disagree": 0}}, "PW6B95-D3(BJ) against ωB97M-V": {"on_each_member's_sign": {"agree": 2, "disagree": 0}, "on_each_pair's_order": {"agree": 1, "disagree": 0}, "mean_difference": 9.3, "mean_absolute_difference_as_percent_of_the_mean_size": 6.7, "mean_absolute_difference_in_changes_between_members_as_percent_of_their_mean_size": 7.5}, "PBE0-D3(BJ) against ωB97M-V": {"on_each_member's_sign": {"agree": 2, "disagree": 0}, "on_each_pair's_order": {"agree": 1, "disagree": 0}, "mean_difference": 10.3, "mean_absolute_difference_as_percent_of_the_mean_size": 7.4, "mean_absolute_difference_in_changes_between_members_as_percent_of_their_mean_size": 6.2}, "r²SCAN-D4 against ωB97M-V": {"on_each_member's_sign": {"agree": 2, "disagree": 0}, "on_each_pair's_order": {"agree": 1, "disagree": 0}, "mean_difference": 15.2, "mean_absolute_difference_as_percent_of_the_mean_size": 10.9, "mean_absolute_difference_in_changes_between_members_as_percent_of_their_mean_size": 11.5}}}]}